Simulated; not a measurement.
{"formula": "SnSb3Te6", "space_group": "Cm", "property": "orbital make-up of the electronic states", "method": {"name": "r²SCAN+rVV10, with Löwdin's projections of the states", "program": "our DFT code", "known_error": "In our tests on 61 crystals, our DFT code and VASP agreed within 0.05 eV on a centre and 1 point on a share nine times in ten, but another choice of orbitals often changes a share by 10 to 60% of itself, and typically moves a centre by 0.1 eV, or by 0.3 for an early metal's d and 0.7 for a metal's p."}, "notes": ["Our DFT code projects the states on free atoms' orbitals, made orthogonal by Löwdin's method, and our own script averages over energy, so counts and shares are approximate.", "A shell's centre is the mean energy of the middle 80% of its filled states, over all its element's atoms, and its marks are the means around their 10% and 90% points. Its count includes its share of the bonds, so a formally empty shell has one too.", "Energies are from the Fermi level, and states are counted down to −17 eV. A shell may have gaps between its marks, so its centre is a mean and needn't be a level. Weight in a distant band can pull a mark far out, and the centre too.", "Densities of states are of both spins, and are converged to about 5%, except beside narrow peaks and in dips. Those at the Fermi level are averaged over about 0.1 eV, so beside a steep edge they take in its tail.", "The rest of the states lies in shells that aren't named, such as most elements' outer s, or in no orbital, as between the atoms.", "These states are calculated without spin–orbit coupling, which would split Sb 5p, Sn 5p and Te 5p."], "values": {"filled_shells": {"Sn 5s": {"electrons_per_atom": 1.7, "centre_eV": -6.56, "lower_mark_eV": -10.5, "upper_mark_eV": -1.0}, "Sn 5p": {"electrons_per_atom": 2.1, "centre_eV": null, "lower_mark_eV": null, "upper_mark_eV": -1.5}, "Sb 5s": {"electrons_per_atom": 1.9, "centre_eV": -8.97, "lower_mark_eV": -12.5, "upper_mark_eV": -2.0}, "Sb 5p": {"electrons_per_atom": 2.8, "centre_eV": null, "lower_mark_eV": null, "upper_mark_eV": -1.9}, "Te 5s": {"electrons_per_atom": 1.9, "centre_eV": -11.14, "lower_mark_eV": -12.5, "upper_mark_eV": -6.8}, "Te 5p": {"electrons_per_atom": 4.2, "centre_eV": -2.64, "lower_mark_eV": -5.9, "upper_mark_eV": -0.7}}, "states_at_the_fermi_level_per_eV_per_atom": 0.31, "mean_states_per_eV_per_atom_in_ranges_from_the_fermi_level": {"−1.5 to 0 eV": 0.6, "−0.3 to 0 eV": 0.4, "0 to 0.3 eV": 0.3, "0 to 1.5 eV": 0.28}, "shares_at_the_fermi_level_percent": {"Te 5p": 67, "Sn 5s": 14, "Sb 5p": 7, "Sb 5s": 5, "Sn 5p": 2, "Te 5s": 1, "the rest": 3}, "states_at_the_fermi_level_per_eV_per_atom_of_its_element": {"Sn 5s": 0.43, "Sn 5p": 0.078, "Sb 5s": 0.056, "Sb 5p": 0.077, "Te 5s": 0.006, "Te 5p": 0.35}}, "structure": {"cell": {"a": 20.905, "b": 4.237, "c": 7.389, "beta": 96.75}, "sites": [["Sn", "2a", 0, 0, 0], ["Sb", "2a", 0.1904, 0, 0.3994], ["Sb", "2a", 0.4974, 0, 0.5018], ["Sb", "2a", 0.6919, 0, 0.8983], ["Te", "2a", 0.0963, 0, 0.6983], ["Te", "2a", 0.2743, 0, 0.0924], ["Te", "2a", 0.418, 0, 0.806], ["Te", "2a", 0.5964, 0, 0.2003], ["Te", "2a", 0.7742, 0, 0.5943], ["Te", "2a", 0.9169, 0, 0.3064]], "relaxed_in": "r²SCAN+rVV10", "starting_structure": "a guess, made by putting other elements into another crystal's structure, and relaxing or resizing it with learned potentials"}, "ground_state": {"method": "r²SCAN+rVV10", "program": "our DFT code", "energy_above_hull_meV_per_atom": 3, "magnetic_order": "none"}, "notes_on_the_results": {"notes": ["Part of Sn 5p lies far down, among the s bands, which pull its lower mark down to −11.4 eV, and can pull its centre too, which comes out at −4.02 eV, so neither is given as a value.", "Part of Sb 5p lies far down, among the s bands, which pull its lower mark down to −9.4 eV, and can pull its centre too, which comes out at −3.93 eV, so neither is given as a value.", "Within 1.5 eV of the Fermi level the density of states, per eV and atom and averaged over about 0.1 eV, is highest (0.84) at the upper end of that range. Unaveraged, it is under 0.002, as in a gap or a very light band, from about +0.52 to +0.82 eV."]}, "run_times": {"this_property": ["Our DFT code, r²SCAN+rVV10 single point with density of states (10 atoms, 405 k-points, 2,304-point k-mesh for the density of states): 3.6 min on 16 vCPUs (AMD EPYC)."]}}